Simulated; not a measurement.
{"series": "Paramagnetic pairs with Mg on a site of Zr in monoclinic ZrO₂, at the charge -2", "what_changes": "its partner (a small v is a vacancy)", "about": "These values are gathered from the members' own records, and the series may have further members that aren't given here. A pair of members is compared in the methods that have both. The methods disagree on it if two put it in opposite orders, each by more than any stated margin, and it's otherwise too close to tell if one is within that margin. Signs are counted likewise. A percentage is null where the mean size is within the margin. Agreement between methods doesn't show that they're right.", "quantities": [{"quantity": "the principal hyperfine coupling of ¹⁷O, for the shell and along the axis where it's largest in HSE06, in MHz", "methods_and_checks": ["These are calculated by DFT in VASP, in HSE06, a dielectric-dependent PBE0, r²SCAN and PBEsol, all at HSE06's static structure, with no spin–orbit coupling. Even in the hybrids, a small isotropic part can be off by tens of per cent or more for that reason, as each record's tests on radicals show. Each cell has one k-point. For the same spin density a coupling goes as 1/S. Against measured couplings, HSE06's median error in size was 7% for nuclei other than transition-metal guests' own, which passed our check, and 39% for those, which missed it: d³ and d⁵ ions were too small, and the d⁷ and d⁸ ions of Co, Ni and Cu too large."], "members": [{"member": "Cl_O, S = 1/2", "note": "on site 2 of O's 2 kinds (3 Zr at a mean 2.09 Å in the crystal); a small coupling of Zr is rough; the PAW file's error in its metal's a is large", "HSE06": -11.9, "DD-PBE0": -11.8, "r²SCAN": -15.4, "PBEsol": -8.91}, {"member": "Nb_Zr, S = 1/2", "note": "a small coupling of Zr is rough; the PAW file's error in its metal's a is large", "HSE06": 8.83, "DD-PBE0": 8.69, "r²SCAN": 5.38, "PBEsol": 8.8}, {"member": "Ta_Zr, S = 1/2", "note": "a small coupling of Zr is rough; the PAW file's error in its metal's a is large", "HSE06": 8.99, "DD-PBE0": 8.57, "r²SCAN": 5.41, "PBEsol": 7.1}], "agreement": {"margin": 1.0, "all methods": {"on_each_member's_sign": {"agree": 3, "disagree": 0}, "on_each_pair's_order": {"agree": 2, "disagree": 0, "too_close_to_tell": 1}}, "DD-PBE0 against HSE06": {"on_each_member's_sign": {"agree": 3, "disagree": 0}, "on_each_pair's_order": {"agree": 2, "disagree": 0, "too_close_to_tell": 1}, "mean_difference": -0.153, "mean_absolute_difference_as_percent_of_the_mean_size": 2.2, "mean_absolute_difference_in_changes_between_members_as_percent_of_their_mean_size": 2.5}, "r²SCAN against HSE06": {"on_each_member's_sign": {"agree": 3, "disagree": 0}, "on_each_pair's_order": {"agree": 2, "disagree": 0, "too_close_to_tell": 1}, "mean_difference": -3.51, "mean_absolute_difference_as_percent_of_the_mean_size": 35.4, "mean_absolute_difference_in_changes_between_members_as_percent_of_their_mean_size": 0.6}, "PBEsol against HSE06": {"on_each_member's_sign": {"agree": 3, "disagree": 0}, "on_each_pair's_order": {"agree": 2, "disagree": 0, "too_close_to_tell": 1}, "mean_difference": 0.357, "mean_absolute_difference_as_percent_of_the_mean_size": 16.5, "mean_absolute_difference_in_changes_between_members_as_percent_of_their_mean_size": 23.4}}}, {"quantity": "the principal hyperfine coupling of ⁹¹Zr, for the shell and along the axis where it's largest in HSE06, in MHz", "methods_and_checks": ["These are calculated by DFT in VASP, in HSE06, a dielectric-dependent PBE0, r²SCAN and PBEsol, all at HSE06's static structure, with no spin–orbit coupling. Even in the hybrids, a small isotropic part can be off by tens of per cent or more for that reason, as each record's tests on radicals show. Each cell has one k-point. For the same spin density a coupling goes as 1/S. Against measured couplings, HSE06's median error in size was 7% for nuclei other than transition-metal guests' own, which passed our check, and 39% for those, which missed it: d³ and d⁵ ions were too small, and the d⁷ and d⁸ ions of Co, Ni and Cu too large."], "members": [{"member": "Cl_O, S = 1/2", "note": "on site 2 of O's 2 kinds (3 Zr at a mean 2.09 Å in the crystal); a small coupling of Zr is rough; the PAW file's error in its metal's a is large", "HSE06": 73.5, "DD-PBE0": 80.0, "r²SCAN": 61.0, "PBEsol": 52.2}, {"member": "Nb_Zr, S = 1/2", "note": "a small coupling of Zr is rough; the PAW file's error in its metal's a is large", "HSE06": -12.0, "DD-PBE0": -12.3, "r²SCAN": -10.6, "PBEsol": -14.1}, {"member": "Ta_Zr, S = 1/2", "note": "a small coupling of Zr is rough; the PAW file's error in its metal's a is large", "HSE06": -12.4, "DD-PBE0": -12.8, "r²SCAN": -10.5, "PBEsol": -14.1}], "agreement": {"margin": 1.0, "all methods": {"on_each_member's_sign": {"agree": 3, "disagree": 0}, "on_each_pair's_order": {"agree": 2, "disagree": 0, "too_close_to_tell": 1}}, "DD-PBE0 against HSE06": {"on_each_member's_sign": {"agree": 3, "disagree": 0}, "on_each_pair's_order": {"agree": 2, "disagree": 0, "too_close_to_tell": 1}, "mean_difference": 1.93, "mean_absolute_difference_as_percent_of_the_mean_size": 7.4, "mean_absolute_difference_in_changes_between_members_as_percent_of_their_mean_size": 8.0}, "r²SCAN against HSE06": {"on_each_member's_sign": {"agree": 3, "disagree": 0}, "on_each_pair's_order": {"agree": 2, "disagree": 0, "too_close_to_tell": 1}, "mean_difference": -3.07, "mean_absolute_difference_as_percent_of_the_mean_size": 16.1, "mean_absolute_difference_in_changes_between_members_as_percent_of_their_mean_size": 16.8}, "PBEsol against HSE06": {"on_each_member's_sign": {"agree": 3, "disagree": 0}, "on_each_pair's_order": {"agree": 2, "disagree": 0, "too_close_to_tell": 1}, "mean_difference": -8.37, "mean_absolute_difference_as_percent_of_the_mean_size": 25.6, "mean_absolute_difference_in_changes_between_members_as_percent_of_their_mean_size": 22.8}}}]}